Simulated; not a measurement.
{"series": "Reactions with HBr in the gas: protolysis, by its H–Br, at a precursor's CH3", "what_changes": "the precursor, which may be a fragment of one or the product of its earlier exchanges, and may never have been made", "about": "These values are gathered from the members' own records, and the series may have further members that aren't given here. A pair of members is compared in the methods that have both. The methods disagree on it if two put it in opposite orders, each by more than any stated margin, and it's otherwise too close to tell if one is within that margin. Signs are counted likewise. A percentage is null where the mean size is within the margin. Agreement between methods doesn't show that they're right.", "quantities": [{"quantity": "the reaction's enthalpy at 298 K, in kJ/mol", "methods_and_checks": ["Single points in def2-TZVPD in PySCF, on ωB97X-D3(BJ) structures (or in a few cases ωB97X-V's) that the learned potential OrbMol-v2 proposed, with harmonic thermal terms. Each is one reaction of free molecules in the gas, which was listed by rule, and the pair may react faster in another way. Against measurements on small molecules, ωB97M-V missed three of our five marks. Its reaction enthalpies are off by 7 kJ/mol on average (8%) in 27 cases with no transition metal, which passed, and by 20 (24%) in 14 with one, which missed. Its 16 rates of abstraction are off threefold on average, which passed. Its 12 other rates are off twentyfold, and their changes between like cases by 106%, which missed. The worst are its only two of transition metals: Ti(NMe2)4 with NH3 is ten million times too slow, for no known reason, and Fe(CO)4 with H2, which changes spin, 20,000 times too fast. Its 20 activation energies are off by 7 kJ/mol (42%), which missed. In that order CCSD(T), which lacks that Ti case, is off by 6%, 16%, elevenfold, eightfold and 21%. Four more cases have no calculated rate. Nearly all the rates are of silanes and germanes, and none is of Mo, W, Ru, Rh or Ir, nor of an exchange between centres, a silylation, an addition to an oxo or a transfer of O."], "members": [{"member": "Al(CH3)2Cl + HBr → Al(CH3)BrCl + CH4", "ωB97M-V": -153.8, "PW6B95-D3(BJ)": -158.6, "PBE0-D3(BJ)": -155.3, "r²SCAN-D4": -158.8}, {"member": "Al(CH3)3 + HBr → Al(CH3)2Br + CH4", "note": "Its own record has doubts.", "ωB97M-V": -172.3, "PW6B95-D3(BJ)": -176.8, "PBE0-D3(BJ)": -173.8, "r²SCAN-D4": -176.7}, {"member": "Al(CH3CH(CH3)O)(CH3)2 + HBr → Al(CH3CH(CH3)O)(CH3)Br + CH4", "ωB97M-V": -166.7, "PW6B95-D3(BJ)": -171.6, "PBE0-D3(BJ)": -168.1, "r²SCAN-D4": -171.1}, {"member": "AlH(CH3)2 + HBr → AlH(CH3)Br + CH4", "ωB97M-V": -167.3, "PW6B95-D3(BJ)": -171.8, "PBE0-D3(BJ)": -168.6, "r²SCAN-D4": -171.8}, {"member": "B(CH3)3 + HBr → BBr(CH3)2 + CH4", "ωB97M-V": -86.7, "PW6B95-D3(BJ)": -91.8, "PBE0-D3(BJ)": -88.9, "r²SCAN-D4": -91.5}, {"member": "Ga(CH3)3 + HBr → Ga(CH3)2Br + CH4", "ωB97M-V": -160.0, "PW6B95-D3(BJ)": -166.4, "PBE0-D3(BJ)": -162.8, "r²SCAN-D4": -165.8}, {"member": "In(CH3)3 + HBr → In(CH3)2Br + CH4", "ωB97M-V": -178.2, "PW6B95-D3(BJ)": -185.6, "PBE0-D3(BJ)": -181.9, "r²SCAN-D4": -186.5}, {"member": "Pt(CH3)2(CO)2 + HBr → Pt(CH3)Br(CO)2 + CH4", "ωB97M-V": -119.8, "PW6B95-D3(BJ)": -126.0, "PBE0-D3(BJ)": -121.1, "r²SCAN-D4": -122.4}, {"member": "Pt(CH3)2(cod) + HBr → Pt(CH3)(cod)Br + CH4 (cod is 1,5-cyclooctadiene, C8H12)", "ωB97M-V": -141.7, "PW6B95-D3(BJ)": -148.9, "PBE0-D3(BJ)": -144.4, "r²SCAN-D4": -143.7}, {"member": "Pt(CH3)3Cp + HBr → Pt(CH3)2CpBr + CH4 (Cp is cyclopentadienyl, C5H5)", "note": "Its own record has doubts.", "ωB97M-V": -94.7, "PBE0-D3(BJ)": -97.3, "r²SCAN-D4": -97.9}, {"member": "Pt(MeCp)(CH3)3 + HBr → Pt(MeCp)(CH3)2Br + CH4 (MeCp is methylcyclopentadienyl, C6H7)", "ωB97M-V": -98.8, "PW6B95-D3(BJ)": -106.2, "PBE0-D3(BJ)": -102.3, "r²SCAN-D4": -102.6}, {"member": "Ru(CH3)Cp(CO)2 + HBr → RuCpBr(CO)2 + CH4 (Cp is cyclopentadienyl, C5H5)", "ωB97M-V": -129.3, "PW6B95-D3(BJ)": -131.7, "PBE0-D3(BJ)": -124.5, "r²SCAN-D4": -120.5}, {"member": "Si(CH3)3(N(CH3)2) + HBr → SiBr(CH3)2(N(CH3)2) + CH4", "ωB97M-V": -119.6, "PW6B95-D3(BJ)": -124.2, "PBE0-D3(BJ)": -121.1, "r²SCAN-D4": -122.9}, {"member": "Si(CH3)4 + HBr → SiBr(CH3)3 + CH4", "ωB97M-V": -110.0, "PW6B95-D3(BJ)": -114.3, "PBE0-D3(BJ)": -111.4, "r²SCAN-D4": -112.9}, {"member": "SiCl(CH3)3 + HBr → SiBrCl(CH3)2 + CH4", "ωB97M-V": -93.8, "PW6B95-D3(BJ)": -98.6, "PBE0-D3(BJ)": -95.3, "r²SCAN-D4": -97.2}, {"member": "SiH(CH3)3 + HBr → SiHBr(CH3)2 + CH4", "ωB97M-V": -103.9, "PW6B95-D3(BJ)": -108.1, "PBE0-D3(BJ)": -105.1, "r²SCAN-D4": -106.8}, {"member": "Sn(CH3)4 + HBr → Sn(CH3)3Br + CH4", "ωB97M-V": -141.8, "PW6B95-D3(BJ)": -148.4, "PBE0-D3(BJ)": -144.5, "r²SCAN-D4": -147.8}, {"member": "Ta(CH3)3Cl2 + HBr → Ta(CH3)2BrCl2 + CH4", "ωB97M-V": -149.5, "PW6B95-D3(BJ)": -159.3, "PBE0-D3(BJ)": -154.1, "r²SCAN-D4": -157.4}, {"member": "W(CH3)6 + HBr → W(CH3)5Br + CH4", "ωB97M-V": -151.6, "PW6B95-D3(BJ)": -162.0, "PBE0-D3(BJ)": -157.1, "r²SCAN-D4": -158.6}], "agreement": {"margin": 4.0, "all methods": {"on_each_member's_sign": {"agree": 19, "disagree": 0}, "on_each_pair's_order": {"agree": 161, "disagree": 0, "too_close_to_tell": 10}}, "PBE0-D3(BJ) against ωB97M-V": {"on_each_member's_sign": {"agree": 19, "disagree": 0}, "on_each_pair's_order": {"agree": 161, "disagree": 0, "too_close_to_tell": 10}, "mean_difference": -2.01, "mean_absolute_difference_as_percent_of_the_mean_size": 1.9, "mean_absolute_difference_in_changes_between_members_as_percent_of_their_mean_size": 5.6}, "r²SCAN-D4 against ωB97M-V": {"on_each_member's_sign": {"agree": 19, "disagree": 0}, "on_each_pair's_order": {"agree": 162, "disagree": 0, "too_close_to_tell": 9}, "mean_difference": -3.86, "mean_absolute_difference_as_percent_of_the_mean_size": 3.6, "mean_absolute_difference_in_changes_between_members_as_percent_of_their_mean_size": 9.3}, "PW6B95-D3(BJ) against ωB97M-V": {"on_each_member's_sign": {"agree": 18, "disagree": 0}, "on_each_pair's_order": {"agree": 146, "disagree": 0, "too_close_to_tell": 7}, "mean_difference": -5.86, "mean_absolute_difference_as_percent_of_the_mean_size": 4.3, "mean_absolute_difference_in_changes_between_members_as_percent_of_their_mean_size": 6.6}}}, {"quantity": "the enthalpy of the fastest path's highest saddle over the free reactants at 298 K, in kJ/mol", "methods_and_checks": ["Single points in def2-TZVPD in PySCF, on ωB97X-D3(BJ) structures (or in a few cases ωB97X-V's) that the learned potential OrbMol-v2 proposed, with harmonic thermal terms. Each is one reaction of free molecules in the gas, which was listed by rule, and the pair may react faster in another way. Against measurements on small molecules, ωB97M-V missed three of our five marks. Its reaction enthalpies are off by 7 kJ/mol on average (8%) in 27 cases with no transition metal, which passed, and by 20 (24%) in 14 with one, which missed. Its 16 rates of abstraction are off threefold on average, which passed. Its 12 other rates are off twentyfold, and their changes between like cases by 106%, which missed. The worst are its only two of transition metals: Ti(NMe2)4 with NH3 is ten million times too slow, for no known reason, and Fe(CO)4 with H2, which changes spin, 20,000 times too fast. Its 20 activation energies are off by 7 kJ/mol (42%), which missed. In that order CCSD(T), which lacks that Ti case, is off by 6%, 16%, elevenfold, eightfold and 21%. Four more cases have no calculated rate. Nearly all the rates are of silanes and germanes, and none is of Mo, W, Ru, Rh or Ir, nor of an exchange between centres, a silylation, an addition to an oxo or a transfer of O."], "members": [{"member": "Al(CH3)2Cl + HBr → Al(CH3)BrCl + CH4", "ωB97M-V": 9.3, "PW6B95-D3(BJ)": 2.5, "PBE0-D3(BJ)": -8.0, "r²SCAN-D4": -12.7}, {"member": "Al(CH3)3 + HBr → Al(CH3)2Br + CH4", "note": "Its own record has doubts.", "ωB97M-V": -2.1, "PW6B95-D3(BJ)": -8.0, "PBE0-D3(BJ)": -17.6, "r²SCAN-D4": -21.9}, {"member": "Al(CH3CH(CH3)O)(CH3)2 + HBr → Al(CH3CH(CH3)O)(CH3)Br + CH4", "ωB97M-V": 8.7, "PW6B95-D3(BJ)": 2.3, "PBE0-D3(BJ)": -7.8, "r²SCAN-D4": -12.3}, {"member": "AlH(CH3)2 + HBr → AlH(CH3)Br + CH4", "ωB97M-V": 0.7, "PW6B95-D3(BJ)": -6.0, "PBE0-D3(BJ)": -15.7, "r²SCAN-D4": -20.4}, {"member": "B(CH3)3 + HBr → BBr(CH3)2 + CH4", "ωB97M-V": 69.9, "PW6B95-D3(BJ)": 62.6, "PBE0-D3(BJ)": 48.8, "r²SCAN-D4": 46.5}, {"member": "Ga(CH3)3 + HBr → Ga(CH3)2Br + CH4", "ωB97M-V": 14.5, "PW6B95-D3(BJ)": 9.1, "PBE0-D3(BJ)": -2.1, "r²SCAN-D4": -9.0}, {"member": "In(CH3)3 + HBr → In(CH3)2Br + CH4", "ωB97M-V": 7.4, "PW6B95-D3(BJ)": 2.6, "PBE0-D3(BJ)": -7.3, "r²SCAN-D4": -14.8}, {"member": "Pt(CH3)2(CO)2 + HBr → Pt(CH3)Br(CO)2 + CH4", "ωB97M-V": 69.0, "PW6B95-D3(BJ)": 65.1, "PBE0-D3(BJ)": 54.4, "r²SCAN-D4": 50.2}, {"member": "Pt(CH3)2(cod) + HBr → Pt(CH3)(cod)Br + CH4 (cod is 1,5-cyclooctadiene, C8H12)", "ωB97M-V": 29.5, "PW6B95-D3(BJ)": 25.4, "PBE0-D3(BJ)": 14.2, "r²SCAN-D4": 12.4}, {"member": "Pt(CH3)3Cp + HBr → Pt(CH3)2CpBr + CH4 (Cp is cyclopentadienyl, C5H5)", "note": "Its own record has doubts.", "ωB97M-V": 97.9, "PW6B95-D3(BJ)": 93.5, "PBE0-D3(BJ)": 92.7, "r²SCAN-D4": 89.3}, {"member": "Pt(MeCp)(CH3)3 + HBr → Pt(MeCp)(CH3)2Br + CH4 (MeCp is methylcyclopentadienyl, C6H7)", "ωB97M-V": 87.7, "PW6B95-D3(BJ)": 82.4, "PBE0-D3(BJ)": 78.8, "r²SCAN-D4": 74.5}, {"member": "Ru(CH3)Cp(CO)2 + HBr → RuCpBr(CO)2 + CH4 (Cp is cyclopentadienyl, C5H5)", "ωB97M-V": 67.6, "PW6B95-D3(BJ)": 68.3, "PBE0-D3(BJ)": 61.0, "r²SCAN-D4": 62.7}, {"member": "Si(CH3)3(N(CH3)2) + HBr → SiBr(CH3)2(N(CH3)2) + CH4", "ωB97M-V": 107.4, "PW6B95-D3(BJ)": 102.2, "PBE0-D3(BJ)": 94.5, "r²SCAN-D4": 92.2}, {"member": "Si(CH3)4 + HBr → SiBr(CH3)3 + CH4", "ωB97M-V": 134.7, "PW6B95-D3(BJ)": 130.5, "PBE0-D3(BJ)": 124.7, "r²SCAN-D4": 124.0}, {"member": "SiCl(CH3)3 + HBr → SiBrCl(CH3)2 + CH4", "ωB97M-V": 142.3, "PW6B95-D3(BJ)": 135.5, "PBE0-D3(BJ)": 127.5, "r²SCAN-D4": 127.8}, {"member": "SiH(CH3)3 + HBr → SiHBr(CH3)2 + CH4", "ωB97M-V": 134.8, "PW6B95-D3(BJ)": 129.9, "PBE0-D3(BJ)": 121.4, "r²SCAN-D4": 121.0}, {"member": "Sn(CH3)4 + HBr → Sn(CH3)3Br + CH4", "ωB97M-V": 76.1, "PW6B95-D3(BJ)": 70.6, "PBE0-D3(BJ)": 59.8, "r²SCAN-D4": 53.9}, {"member": "Ta(CH3)3Cl2 + HBr → Ta(CH3)2BrCl2 + CH4", "ωB97M-V": 28.9, "PW6B95-D3(BJ)": 23.4, "PBE0-D3(BJ)": 16.2, "r²SCAN-D4": 13.5}, {"member": "W(CH3)6 + HBr → W(CH3)5Br + CH4", "ωB97M-V": 30.0, "PW6B95-D3(BJ)": 24.6, "PBE0-D3(BJ)": 26.2, "r²SCAN-D4": 24.4}], "agreement": {"margin": 4.0, "all methods": {"on_each_member's_sign": {"agree": 13, "disagree": 4, "too_close_to_tell": 2}, "on_each_pair's_order": {"agree": 154, "disagree": 1, "too_close_to_tell": 16}}, "PW6B95-D3(BJ) against ωB97M-V": {"on_each_member's_sign": {"agree": 14, "disagree": 0, "too_close_to_tell": 5}, "on_each_pair's_order": {"agree": 159, "disagree": 0, "too_close_to_tell": 12}, "mean_difference": -5.15, "mean_absolute_difference_as_percent_of_the_mean_size": 8.9, "mean_absolute_difference_in_changes_between_members_as_percent_of_their_mean_size": 3.0}, "PBE0-D3(BJ) against ωB97M-V": {"on_each_member's_sign": {"agree": 13, "disagree": 3, "too_close_to_tell": 3}, "on_each_pair's_order": {"agree": 157, "disagree": 0, "too_close_to_tell": 14}, "mean_difference": -13.3, "mean_absolute_difference_as_percent_of_the_mean_size": 22.6, "mean_absolute_difference_in_changes_between_members_as_percent_of_their_mean_size": 8.8}, "r²SCAN-D4 against ωB97M-V": {"on_each_member's_sign": {"agree": 13, "disagree": 4, "too_close_to_tell": 2}, "on_each_pair's_order": {"agree": 154, "disagree": 1, "too_close_to_tell": 16}, "mean_difference": -16.5, "mean_absolute_difference_as_percent_of_the_mean_size": 28.0, "mean_absolute_difference_in_changes_between_members_as_percent_of_their_mean_size": 11.9}}}]}